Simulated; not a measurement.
{"property": "ideal shear strength", "host": "AlN", "host_structure": "zinc-blende", "load": "shear on (1 1 1) along [1 1 -2]", "series": ["Ideal strengths of zinc-blende AlN", "The ideal strength of zinc-blende crystals in shear on (1 1 1) along [1 1 -2]"], "definition": "The crystal's (1 1 1) planes, whose normal is z, are sheared evenly towards [1 1 -2], which is x, with its atoms and the other five stresses relaxed. The ideal strength is the first peak of the true stress against the engineering strain, along a path that keeps the cell's periodicity and the symmetry that the load leaves. It is an upper bound for a crystal with no defects, and real ones usually fail far below it.", "method": "r²SCAN, PBEsol and RPBE each relaxed the crystal and followed its own path, in VASP 6.6.1 (a patched build), in a cell of 2 atoms with 13,824 k-points and Gaussian smearing of 0.1 eV. All values are from plane waves to 600 eV and the PAW datasets Al and N_GW_new. Stresses were corrected for the basis's Pulay stress. An optimiser of ours relaxed whatever the load's symmetry leaves free, until what was left should change the stress by about 1% or 0.02 GPa, though a point, even the peak, can be some 6% high where the crystal is about to give way. The highest point was then nudged, within that symmetry, and relaxed again more tightly. A fall of under 2% or 0.03 GPa isn't counted as a peak. The peak is the highest calculated point, so its strain can be off by half a step, and its stress can be about 2% low. HSE06 is a single point at r²SCAN's peak, on 343 k-points. Its stress is the slope of its energy along that path, with r²SCAN's change to the finer mesh added, so it only estimates its own peak. The runs had no spin. r²SCAN's path was tested near its highest stress, and further back if it was unstable there. The test took the phonons by finite displacements (Phonopy), at the 16 wavevectors of a supercell of 32 atoms with 108 k-points, and long waves in every direction from the elastic constants under that stress. It misses instabilities at other wavevectors, and any that has healed by that strain. Wavevectors are in the conventional cell's reciprocal vectors. Gaps are those on the k-mesh. There is no spin–orbit coupling, zero-point motion or temperature.", "known_errors": "On the cases calculated so far, the main method missed its check against published measurements, most of them taken from abstracts or at second hand: a crystal's lowest limit in shear differed from the stress at an indenter's first pop-in by 38% (1.9 GPa) at the median of 22 crystals, and was the higher in 12, and the order was right in 83% of the pairs whose measurements differ by over 30%. In a sample of cases, a finer k-mesh with less smearing moved most peaks by under 1%, but several metals' by up to 7%. Where a curve pauses, the mesh can also decide whether that pause counts as the first peak, and so change the value severalfold. Single points in a second code, our DFT code, on the same structures gave most peak stresses within 2%, and all over 1 GPa within 6%. Where PBEsol's peak was estimated in the same way as HSE06's, as a test, it missed that functional's own by 1% at the median, but by over 10% in a few cases.", "peak_stress_GPa": {"r2SCAN": 13.2, "PBEsol": 10.5, "RPBE": 12.1, "HSE06": 12.4}, "agreement": "The methods span 2.7 GPa, or 22% of their mean size.", "strain_at_the_peak_percent": {"r2SCAN": 35.0, "PBEsol": 35.0, "RPBE": 36.8}, "how_the_path_ends": {"r2SCAN, PBEsol and RPBE": "The stress passes through a smooth peak."}, "earlier_instability": "In r²SCAN no tested phonon or long wave is clearly unstable at a strain of 31.5%, where the stress is 97% of its highest.", "peak_stress_over_modulus_under_this_load_r2SCAN": 0.141, "unstrained_crystal": {"space_group": "F-43m (216)", "conventional_cell_to_which_the_indices_refer": {"r2SCAN": {"a_ang": 4.367}, "PBEsol": {"a_ang": 4.379}, "RPBE": {"a_ang": 4.426}}, "modulus_under_this_load_from_the_elastic_constants_r2SCAN_GPa": 93, "the_same_from_a_parabola_through_the_path's_first_three_points_r2SCAN_GPa": 94, "structure_r2SCAN": {"cell_ang": [[-0.891, 1.544, 2.521], [-0.891, -1.544, 2.521], [1.783, 0.0, 2.521]], "atoms_ang": ["Al 0.000 0.000 0.000", "N 0.000 0.000 1.891"]}}, "path_r2SCAN": {"columns": ["strain_percent", "stress_GPa", "energy_meV_per_atom", "volume_change_percent", "strain_along_z_percent", "the_Al–N_bond_that_stretches_most_ang", "gap_eV"], "rows": ["0.0 | 0.0 | 0.0 | 0.0 | 0.0 | 1.891 | 3.93", "1.4 | 1.26 | 0.6 | 0.0 | 0.0 | 1.891 | 3.86", "3.5 | 2.96 | 3.5 | 0.0 | 0.0 | 1.892 | 3.75", "7.0 | 5.34 | 13.2 | -0.2 | 0.0 | 1.893 | 3.59", "10.5 | 7.2 | 27.8 | -0.4 | -0.1 | 1.896 | 3.47", "14.0 | 8.61 | 46.4 | -0.7 | -0.3 | 1.899 | 3.37", "17.5 | 9.7 | 68.0 | -1.2 | -0.5 | 1.902 | 3.31", "21.0 | 10.6 | 92.2 | -1.8 | -0.8 | 1.905 | 3.28", "24.5 | 11.3 | 118.4 | -2.5 | -1.2 | 1.909 | 3.28", "28.0 | 12.1 | 146.2 | -3.3 | -1.6 | 1.913 | 3.31", "31.5 | 12.7 | 175.5 | -4.2 | -1.9 | 1.917 | 3.34", "35.0 | 13.2 | 205.8 | -5.2 | -2.3 | 1.921 | 3.38", "38.5 | 13.0 | 235.7 | -6.4 | -2.6 | 1.925 | 3.39", "42.0 | 10.9 | 262.5 | -8.1 | -3.0 | 1.923 | 3.38"]}, "tests_of_stability_r2SCAN": {"columns": ["strain_percent", "lowest_phonon", "stiffness_of_the_softest_long_wave_GPa"], "rows": ["31.5 | 6.27 THz at q = (0, 0.5, -0.5) | 15.5"]}, "path_PBEsol_strain_percent_and_stress_GPa": "0.0 0.0; 1.4 1.1; 3.5 2.59; 7.0 4.63; 10.5 6.18; 14.0 7.33; 17.5 8.17; 21.0 8.8; 24.5 9.38; 28.0 9.89; 31.5 10.3; 35.0 10.5; 36.8 10.4; 38.5 9.93", "path_RPBE_strain_percent_and_stress_GPa": "0.0 0.0; 1.4 1.13; 3.5 2.66; 7.0 4.8; 10.5 6.49; 14.0 7.78; 17.5 8.77; 21.0 9.56; 24.5 10.3; 28.0 11.0; 31.5 11.6; 35.0 12.1; 36.8 12.1; 38.5 12.1; 40.2 11.7; 42.0 10.9", "at_the_highest_stress_r2SCAN": {"space_group": "Cm (8)", "stresses_xx_yy_zz_yz_xz_xy_GPa_tension_positive": [0.01, -0.01, -0.01, 0.0, 13.2, 0.0], "bonds_in_the_cell_with_their_lengths_unstrained_and_here_ang": ["2 Al–N: 1.89 to 1.92", "2 Al–N: 1.89 to 1.89"], "structure": {"cell_ang": [[0.062, 1.628, 2.463], [0.062, -1.628, 2.463], [2.523, 0.0, 2.463]], "atoms_ang": ["Al -0.034 0.000 0.035", "N 0.696 0.000 1.812"]}}, "gaps_there_on_HSE06's_mesh_eV": {"HSE06": 4.23, "r2SCAN": 3.69}, "run_times": ["r²SCAN relaxation of the crystal, in VASP (2 atoms): 130 s on 16 vCPUs (AMD EPYC).", "r²SCAN relaxations along the path, in VASP, 2 runs (2 atoms): 1,280 to 1,448 s each on 16 vCPUs (Intel Xeon).", "HSE06 single point at the peak, in VASP (2 atoms): 147 s on 32 vCPUs (AMD EPYC).", "r²SCAN single point at the peak, in VASP (2 atoms): 14 s on 16 vCPUs (Intel Xeon).", "r²SCAN phonons and stiffness of the unstrained crystal, in VASP (32 atoms): 1,236 s on 32 vCPUs (AMD EPYC).", "r²SCAN phonons and stiffness of the strained crystal, in VASP (32 atoms): 3,837 s on 32 vCPUs (Intel Xeon).", "PBEsol relaxation of the crystal, in VASP (2 atoms): 18 s on 16 vCPUs (AMD EPYC).", "PBEsol relaxations along the path, in VASP (2 atoms): 1,071 s on 16 vCPUs (Intel Xeon).", "RPBE relaxation of the crystal, in VASP (2 atoms): 22 s on 16 vCPUs (AMD EPYC).", "RPBE relaxations along the path, in VASP (2 atoms): 1,157 s on 16 vCPUs (Intel Xeon)."]}